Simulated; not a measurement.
{"property": "cleavage", "host": "InP", "host_structure": "zinc-blende", "plane": "(2 1 0)", "series": ["The cleavage of zinc-blende InP", "The cleavage of zinc-blende crystals on (2 1 0)"], "definition": "The work of separation is the energy to part the crystal at a cut, per unit area, and so is the sum of the two new faces' energies. The rigid one moves the two sides apart with no atom relaxed, and the traction is its slope with the opening. The cut is the one with the lowest relaxed work that was found in the plane's own cell, and the lowest work also counts any wider cell that was searched. Griffith's toughness is the stress intensity at which a sharp mode-I crack on this plane releases the lowest work, by anisotropic elasticity in plane strain. It is given as a range over the directions of the crack's front. It leaves out lattice trapping and plastic flow, so a ductile metal's real toughness is far higher. The z axis is the plane's normal, so a slab's upper face is (2 1 0).", "method": "r²SCAN in VASP 6.6.1 (a patched build), on 28 atoms that are 18.5 Å thick, in a cell of 5.91 × 7.23 Å at 66°, with about 12.5 Å of vacuum once they're apart. The learned potential PET-MAD ranked 2 cuts of the plane's own cell, and searched the lowest for other forms, in 116 relaxations from shakes and bursts of heat. It searched 3 doubled cells likewise, for reconstructions and stepped cuts, in 3950 more. r²SCAN then relaxed the starts that are listed, and every value and structure here is DFT's. No atom was added or removed, and a reconstruction of a longer period would be missed. Proposed forms in which a layer peels off were left out, since in a metastable crystal they begin another phase. So were clean faces on which the search's heat or hard shakes had put an atom on another element's site, or sunk one metal below another, which takes diffusion. The slab's middle, with 8 of its atoms, was held as in the crystal. The rest was relaxed on 12 k-points, and the energy is on 45 k-points, with Gaussian smearing of 0.1 eV and, where its faces differ, a dipole correction. A relaxation had that only if the slab has a gap and its two vacuum levels differ by over 1 eV. The closed cell has the same points in the plane, and its cut was opened by lengthening its third vector, with fewer points along that as it opens. All values are from plane waves to 600 eV and the PAW datasets In_d_GW and P_h. Stresses were corrected for the basis's Pulay stress. Moments, parallel on each face, were tried on the atoms that lose bonds, in the rigid cut and in any low slab with a gap under 0.6 eV. A magnetic state is given if it's over 4 meV lower, so where moments are just setting in, a traction can be too high by a few per cent of the peak. PBEsol and r²SCAN+rVV10 repeated the key energies, and the traction at r²SCAN's peak, as single points on its structures, strained to their own lattices, but for r²SCAN+rVV10, which is on r²SCAN's. HSE06 repeated the relaxed work on the unstrained structures and 8 k-points, with r²SCAN's change to the finer mesh added. The other functionals had the starting moments of r²SCAN's magnetic states, and tried no others. Bader's charges are from critic2. Neighbours are listed out to 3.12 Å, or to 1.22 times the nearest one's distance if that is more, and gaps are those on the k-mesh. There is no spin–orbit coupling, zero-point motion or temperature.", "known_errors": "On the cases calculated so far, the main method missed its check against published measurements, most of them taken from abstracts or at second hand: Griffith's toughness was off by 31% (0.18 MPa√m) at the median of 37 measured planes of brittle crystals, and too low in 25, and the order was right in 92% of the pairs whose measurements differ by over 30%. The plane of lowest toughness was one that is seen to cleave most readily in 36 of 47 crystals. In a sample of planes, a finer k-mesh or a thicker slab moved the work by under 1%, but by 3% where a face reconstructs deeply. Single points in a second code, our DFT code, on the same structures gave most works within 2%, and all within about 4%. With dispersion a slab still attracts its images: twice the vacuum raised such functionals' works by up to 0.013 J/m², which is 3% of a layered crystal's. A harder search of the wider cells was then added wherever a wider form competes, except in metallic elements, but such a plane may have a still lower one. The traction is that of the cut of the lowest rigid work, and on the learned potential another cut's peak is over 10% lower in 4% of planes.", "doubts": ["Some of these results are doubtful; see the notes after them."], "rigid_work_of_separation_J_per_m2": {"r2SCAN": 2.97, "PBEsol": 2.93, "r2SCAN+rVV10": 3.21}, "relaxed_work_of_separation_J_per_m2": {"r2SCAN": 2.23, "PBEsol": 2.05, "r2SCAN+rVV10": 2.47, "HSE06": 2.25}, "relaxed_work_of_separation_in_a_wider_cell_J_per_m2": {"r2SCAN": 1.868, "PBEsol": 1.784, "r2SCAN+rVV10": 2.12, "HSE06": null}, "agreement_on_the_lowest_work": "The methods span 0.336 J/m², or 17% of their mean size.", "peak_traction_GPa": {"r2SCAN": 17.4, "PBEsol": 16.9, "r2SCAN+rVV10": 17.9}, "agreement_on_the_traction": "The methods span 1 GPa, or 6% of their mean size.", "opening_at_the_peak_r2SCAN_ang": 0.8, "Griffith_toughness_r2SCAN_MPa_sqrt_m": [0.407, 0.427], "stiffness_along_the_normal_r2SCAN_GPa": 113, "cut": {"bonds_broken_in_the_cell": "4 In–P of 2.56 Å", "outermost_atoms": "1 P on the upper face and 1 In on the lower", "gap_between_its_atomic_planes_ang": 0.66, "bonds_broken_per_nm2": 10.3, "rigid_work_per_broken_bond_r2SCAN_eV": 1.81}, "perfect_crystal_r2SCAN": {"space_group": "F-43m (216)", "conventional_cell_to_which_the_indices_refer": {"a_ang": 5.906}, "gap_eV": 1.02, "atoms": [{"element": "In", "neighbours_ang": "4 P at 2.558", "bader_charge_e": 0.95}, {"element": "P", "neighbours_ang": "4 In at 2.558", "bader_charge_e": -0.95}]}, "rigid_opening_r2SCAN": {"columns": ["opening_ang", "energy_J_per_m2", "traction_GPa", "gap_eV", "largest_moment_muB"], "rows": ["0 | 0.0 | 0.01 | 1.02 | –", "0.15 | 0.057 | 7.16 | 0.94 | –", "0.3 | 0.204 | 12.1 | 0.86 | –", "0.45 | 0.409 | 15.1 | 0.77 | –", "0.6 | 0.649 | 16.7 | 0.66 | –", "0.8 | 0.992 | 17.4 | 0.51 | –", "1.05 | 1.419 | 16.5 | 0.32 | –", "1.4 | 1.95 | 13.7 | 0.14 | –", "1.9 | 2.498 | 7.05 | 0.0 | 0.18", "2.6 | 2.772 | 2.32 | 0.0 | 0.23", "3.6 | 2.9 | 0.55 | 0.0 | 0.22", "apart | 2.967 | – | 0.0 | 0.24"]}, "starts_on_the_coarser_mesh_r2SCAN": [{"start": "the rigid cut", "work_J_per_m2": 2.23, "ended": "as the one given"}, {"start": "the rigid cut", "cut": {"bonds_broken_in_the_cell": "6 In–P of 2.56 Å", "outermost_atoms": "1 P on the upper face and 1 In on the lower", "shape": "the sides interlock by 0.66 Å"}, "work_J_per_m2": 2.41}, {"start": "the potential's lowest", "work_J_per_m2": 2.23}, {"start": "the potential's lowest", "cut": {"bonds_broken_in_the_cell": "6 In–P of 2.56 Å", "outermost_atoms": "1 P on the upper face and 1 In on the lower", "shape": "the sides interlock by 0.66 Å"}, "work_J_per_m2": 2.35}, {"start": "a shake of the best", "work_J_per_m2": 2.23}, {"start": "the potential's lowest", "cells": 2, "cut": "another, which is stepped", "work_J_per_m2": 1.9}, {"start": "a trial of moments", "cells": 2, "cut": "another, which is stepped", "work_J_per_m2": 1.87, "ended": "as the one given"}, {"start": "the potential's lowest", "cells": 2, "cut": "another, which is stepped", "work_J_per_m2": 1.96}, {"start": "the potential's lowest", "cells": 2, "work_J_per_m2": 2.02}, {"start": "a trial of moments", "cells": 2, "work_J_per_m2": 2.01}, {"start": "a shake of the best", "cells": 2, "cut": "another, which is stepped", "work_J_per_m2": 1.87}], "relaxed_slab_r2SCAN": {"slab_gap_eV": 0.0, "work_function_eV": {"upper_face": 5.0, "lower_face": 5.04}, "outermost_atoms_of_the_upper_face": [{"element": "P", "depth_ang": 0.0, "moved_outwards_ang": -0.21, "moved_sideways_ang": 1.41, "neighbours_ang": "1 P at 2.198, 1 In at 2.640, 1 In at 2.773", "bader_charge_e": -0.42}, {"element": "In", "depth_ang": 0.71, "moved_outwards_ang": -0.26, "moved_sideways_ang": 0.63, "neighbours_ang": "1 P at 2.604, 1 P at 2.640", "bader_charge_e": 0.65}, {"element": "P", "depth_ang": 0.97, "moved_outwards_ang": 0.14, "moved_sideways_ang": 0.6, "neighbours_ang": "1 P at 2.198, 1 In at 2.576, 1 In at 2.645", "bader_charge_e": -0.59}, {"element": "In", "depth_ang": 1.65, "moved_outwards_ang": 0.11, "moved_sideways_ang": 0.21, "neighbours_ang": "1 P at 2.561, 1 P at 2.645, 1 P at 2.662, 1 P at 2.773", "bader_charge_e": 0.86}, {"element": "P", "depth_ang": 2.39, "moved_outwards_ang": 0.04, "moved_sideways_ang": 0.18, "neighbours_ang": "1 In at 2.561, 2 In at 2.608, 1 In at 2.662", "bader_charge_e": -0.94}], "outermost_atoms_of_the_lower_face": [{"element": "P", "depth_ang": 0.0, "moved_outwards_ang": 0.21, "moved_sideways_ang": 0.13, "neighbours_ang": "2 In at 2.577, 1 In at 2.588", "bader_charge_e": -0.82}, {"element": "In", "depth_ang": 0.19, "moved_outwards_ang": -0.64, "moved_sideways_ang": 0.98, "neighbours_ang": "1 P at 2.588, 1 P at 2.621", "bader_charge_e": 0.56}, {"element": "In", "depth_ang": 0.91, "moved_outwards_ang": -0.04, "moved_sideways_ang": 0.1, "neighbours_ang": "2 P at 2.576, 1 P at 2.595", "bader_charge_e": 0.76}, {"element": "P", "depth_ang": 1.47, "moved_outwards_ang": 0.06, "moved_sideways_ang": 0.07, "neighbours_ang": "1 In at 2.575, 1 In at 2.595, 2 In at 2.624", "bader_charge_e": -0.94}, {"element": "In", "depth_ang": 2.07, "moved_outwards_ang": 0.12, "moved_sideways_ang": 0.08, "neighbours_ang": "1 P at 2.544, 1 P at 2.574, 2 P at 2.625", "bader_charge_e": 0.91}], "structure": {"cell_ang": [[5.906, 0.0, 0.0], [2.953, 6.603, 0.0], [0.0, 0.0, 30.3]], "atoms_ang": ["In 0.870 -3.509 6.891", "P -1.354 0.618 6.698", "In 0.059 -7.843 7.611", "P -1.409 -3.293 8.168", "In 0.033 -11.958 8.772", "P -1.470 -7.274 9.599", "In -0.025 -15.857 10.242", "P -1.419 -11.217 10.827", "In 0.036 -19.768 11.531", "P -1.486 -15.179 12.215", "In 0.000 -23.773 12.853", "P -1.477 -19.150 13.514", "In 0.000 -27.735 14.174", "P -1.477 -23.112 14.835", "In 0.000 -31.697 15.495", "P -1.477 -27.074 16.155", "In 0.000 -35.659 16.816", "P -1.477 -31.036 17.476", "In 0.033 -39.640 18.091", "P -1.501 -35.020 18.836", "In -0.070 -43.601 19.506", "P -1.424 -38.950 20.040", "In 0.002 -47.445 20.753", "P -1.651 -42.927 21.474", "In -0.179 -51.615 22.212", "P -1.037 -46.472 22.900", "In 0.328 -56.002 23.161", "P -2.382 -51.931 23.866"]}}, "slab_in_the_wider_cell_r2SCAN": {"cell": "5.91 × 13.21 Å", "sort": "a stepped cut, which shares the atoms otherwise between the sides", "slab_gap_eV": 0.0, "work_function_eV": {"upper_face": 4.93, "lower_face": 4.36}, "moment_muB_per_cell": 1.73, "outermost_atoms_of_the_upper_face": [{"element": "P", "depth_ang": 0.0, "neighbours_ang": "1 P at 2.146, 1 In at 2.567, 1 In at 2.651", "bader_charge_e": -0.47, "moment_muB": 0.04}, {"element": "P", "depth_ang": 0.64, "neighbours_ang": "1 In at 2.502, 1 In at 2.535, 1 In at 2.586", "bader_charge_e": -0.78, "moment_muB": 0.0}, {"element": "P", "depth_ang": 0.77, "neighbours_ang": "1 P at 2.146, 1 In at 2.615, 1 In at 2.649", "bader_charge_e": -0.46, "moment_muB": 0.13}, {"element": "In", "depth_ang": 0.79, "neighbours_ang": "2 P at 2.498, 1 P at 2.567", "bader_charge_e": 0.82, "moment_muB": 0.03}, {"element": "In", "depth_ang": 1.5, "neighbours_ang": "2 P at 2.577, 1 P at 2.615, 1 P at 2.651", "bader_charge_e": 0.91, "moment_muB": 0.02}], "outermost_atoms_of_the_lower_face": [{"element": "P", "depth_ang": 0.0, "neighbours_ang": "1 In at 2.494, 1 In at 2.506, 1 In at 2.596", "bader_charge_e": -0.81, "moment_muB": 0.02}, {"element": "In", "depth_ang": 0.28, "neighbours_ang": "1 P at 2.506, 1 P at 2.527, 1 In at 2.912", "bader_charge_e": 0.59, "moment_muB": 0.07}, {"element": "In", "depth_ang": 0.53, "neighbours_ang": "2 P at 2.666, 1 In at 2.912", "bader_charge_e": 0.42, "moment_muB": 0.2}, {"element": "In", "depth_ang": 1.28, "neighbours_ang": "1 P at 2.494, 2 P at 2.518", "bader_charge_e": 0.85, "moment_muB": 0.0}, {"element": "P", "depth_ang": 1.31, "neighbours_ang": "1 In at 2.482, 1 In at 2.517, 1 In at 2.585", "bader_charge_e": -0.81, "moment_muB": 0.0}], "structure": {"cell_ang": [[5.906, 0.0, 0.0], [0.0, 13.207, 0.0], [0.0, 0.0, 31.7]], "atoms_ang": ["In 0.594 -3.835 6.976", "In 2.495 -1.643 7.221", "P -1.522 -3.231 8.219", "P 1.702 7.143 6.692", "In 0.430 -7.788 7.970", "In 3.025 -5.317 8.797", "P -1.452 -7.288 9.569", "P 1.678 3.234 8.000", "In 0.357 -11.645 9.274", "In 2.947 -9.274 10.141", "P -1.502 -11.236 10.905", "P 1.501 -0.670 9.500", "In -0.039 -15.806 10.235", "In 2.950 -13.264 11.533", "P -1.493 -15.216 12.225", "P 1.494 -4.613 10.800", "In 0.023 -19.780 11.557", "In 2.917 -17.200 12.838", "P -1.477 -19.150 13.514", "P 1.500 -8.582 12.165", "In 0.015 -23.748 12.883", "In 2.953 -21.131 14.174", "P -1.477 -23.112 14.835", "P 1.477 -12.547 13.514", "In 0.000 -27.735 14.174", "In 2.953 -25.093 15.495", "P -1.477 -27.074 16.155", "P 1.477 -16.509 14.835", "In 0.000 -31.697 15.495", "In 2.953 -29.055 16.816", "P -1.477 -31.036 17.476", "P 1.477 -20.471 16.155", "In 0.000 -35.659 16.816", "In 2.953 -33.017 18.136", "P -1.454 -34.981 18.814", "P 1.477 -24.433 17.476", "In 0.000 -39.621 18.136", "In 2.939 -36.956 19.442", "P -1.512 -38.951 20.100", "P 1.484 -28.394 18.761", "In 0.070 -43.615 19.414", "In 2.963 -40.994 20.743", "P -1.392 -42.970 21.350", "P 1.536 -32.341 20.185", "In -0.051 -47.439 20.870", "In 3.136 -44.989 22.160", "P -1.293 -46.866 23.027", "P 1.439 -36.268 21.419", "In -0.083 -51.408 22.107", "In 3.329 -49.020 23.044", "P -1.375 -50.877 24.283", "P 1.288 -40.256 22.596", "In -0.005 -55.540 23.421", "In 3.191 -52.984 24.135", "P -2.185 -55.370 24.920", "P 2.224 -43.493 24.147"]}}, "notes_on_the_results": {"doubts": ["The cut's two faces differ, and charge or a field can pass between them through so thin a slab. The work may then depend on its thickness. The rigid cut has no gap, as is usual for a polar cut, whose work may be much lower with a stepped cut in a larger cell than was searched.", "HSE06 gave no result in the wider cell. One of its runs didn't converge, or ran out of time, from either of two starts."]}, "run_times": ["r²SCAN relaxation of the crystal, in VASP (2 atoms): 186 s on 16 vCPUs (AMD EPYC).", "a search of cuts and their faces on the learned potential PET-MAD (28 atoms): 283 s on 16 vCPUs (Intel Xeon).", "r²SCAN relaxation of a slab, in VASP, 4 runs (28 atoms): 3,778 to 13,068 s each on 16 vCPUs (AMD EPYC).", "r²SCAN trial of moments, in VASP, 6 runs (28 atoms): 2,352 to 5,965 s each on 16 vCPUs (AMD EPYC).", "r²SCAN relaxation of a slab, from a shake, in VASP (28 atoms): 1,724 s on 16 vCPUs (AMD EPYC).", "r²SCAN single point of a slab, in VASP, 4 runs (28 atoms): 949 to 16,106 s each on 16 vCPUs (AMD EPYC).", "r²SCAN single point of the closed cell, in VASP, 2 runs (28 atoms): 405 to 1,753 s each on 16 vCPUs (AMD EPYC).", "r²SCAN single point of a partly opened cut, in VASP, 10 runs (28 atoms): 2,060 to 18,208 s each on 16 vCPUs (AMD EPYC, Intel Xeon).", "PBEsol relaxation of the crystal, in VASP (2 atoms): 40 s on 16 vCPUs (AMD EPYC).", "PBEsol single point of the closed cell, in VASP (28 atoms): 778 s on 16 vCPUs (Intel Xeon).", "PBEsol single point of a slab, in VASP, 3 runs (28 atoms): 2,334 to 5,629 s each on 16 vCPUs (AMD EPYC).", "PBEsol single point of a partly opened cut, in VASP (28 atoms): 1,125 s on 16 vCPUs (Intel Xeon).", "r²SCAN+rVV10 single point of the closed cell, in VASP (28 atoms): 2,087 s on 16 vCPUs (Intel Xeon).", "r²SCAN+rVV10 single point of a slab, in VASP, 3 runs (28 atoms): 4,381 to 28,822 s each on 16 vCPUs (AMD EPYC).", "r²SCAN+rVV10 single point of a partly opened cut, in VASP (28 atoms): 2,990 s on 16 vCPUs (AMD EPYC).", "HSE06 single point of the closed cell, in VASP (28 atoms): 4,178 s on 32 vCPUs (AMD EPYC).", "HSE06 single point of a slab, in VASP, 2 runs (28 to 56 atoms): 14,573 to 24,534 s each on 32 vCPUs (AMD EPYC).", "r²SCAN single point of a slab, in VASP, 5 runs (28 to 56 atoms): 2,929 to 15,479 s each on 32 vCPUs (AMD EPYC, Intel Xeon).", "a search of faces in a wider cell on the learned potential PET-MAD, 8 runs (56 atoms): 2,010 to 5,564 s each on 16 vCPUs (AMD EPYC, Intel Xeon).", "r²SCAN relaxation of a slab, in VASP, 12 runs (56 atoms): 2,975 to 22,148 s each on 32 vCPUs (AMD EPYC, Intel Xeon).", "r²SCAN trial of moments, in VASP, 3 runs (56 atoms): 8,716 to 10,154 s each on 32 vCPUs (AMD EPYC).", "r²SCAN relaxation of a slab, from a shake, in VASP (56 atoms): 15,401 s on 32 vCPUs (Intel Xeon).", "PBEsol single point of a slab, in VASP, 2 runs (56 atoms): 3,831 to 25,231 s each on 32 vCPUs (AMD EPYC).", "r²SCAN+rVV10 single point of a slab, in VASP, 2 runs (56 atoms): 8,056 to 12,072 s each on 32 vCPUs (AMD EPYC, Intel Xeon).", "a single point, in VASP, with no result as it passed its time limit, 2 runs: 36,004 s each on 32 vCPUs (AMD EPYC, Intel Xeon).", "r²SCAN phonons and stiffness of the unstrained crystal, in VASP (32 atoms): 2,566 s on 32 vCPUs (AMD EPYC)."]}